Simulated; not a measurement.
{"formula": "YMg5Ag2", "space_group": "Immm", "property": "Bader charges", "method": {"name": "r²SCAN, with Bader's analysis of an all-electron density by linearised augmented plane waves (LAPW), on the structure that was relaxed by PAW", "program": "The DFT code, after a first analysis in the DFT code", "known_error": "LAPW is used since a first analysis by PAW showed a very flat density between the atoms. There a small change of the density can create, remove or multiply the electrons outside the atoms, and the DFT code warns that even a small error or strain can change an atom's charge by over 1 e. We give no figure for LAPW's own error, and these values are for one functional, one volume and one k-mesh, and for its default basis. A larger basis can still change or remove a faint maximum."}, "notes": ["A Bader charge is not an oxidation state: in a salt it's usually smaller, and in an alloy it also counts how the atoms share the space.", "Our own script averages the atoms' charges, and gives any maximum of the density on a bond between two like atoms of a non-metal or metalloid to those atoms.", "Electrons between the atoms, as in an electride, count as an atom's unless the density has a maximum there."], "caution": "The crystal's structure or ground state is in some doubt; see the notes after the results.", "values": {"mean_charges_e": {"Y": 1.52, "Mg": 0.98, "Ag": -3.22}, "mean_basin_volumes_Å3": {"Y": 19.8, "Mg": 12.4, "Ag": 47.1}}, "structure": {"cell": {"a": 3.626, "b": 8.765, "c": 11.082}, "sites": [["Y", "2a", 0, 0, 0], ["Mg", "2d", 0.5, 0, 0.5], ["Mg", "8l", 0, 0.2046, 0.356], ["Ag", "4j", 0.5, 0, 0.2349]], "relaxed_in": "r²SCAN", "starting_structure": "a guess, made by putting other elements into a known structure and scaling its cell"}, "ground_state": {"method": "r²SCAN", "program": "dft", "energy_above_hull_meV_per_atom": 25, "magnetic_order": "none"}, "notes_on_the_results": {"notes": ["LAPW finds no maxima of the density that belong to no atom, but a small change of the density could create some.", "A run by PAW on the same build, with a cutoff of 700 eV, has no electrons outside the atoms, and the same charges within 0.02 e.", "The remaining notes are on the crystal's structure and ground state.", "The crystal's relaxation moved far from the starting structure."]}, "run_times": {"this_property": ["r²SCAN single point with Bader charges (8 atoms, 576 k-points): 68 s on 4 vCPUs (Intel Xeon).", "r²SCAN all-electron LAPW single point with Bader charges (8 atoms, 576 k-points): 64 s on 4 vCPUs (Intel Xeon).", "r²SCAN single point with Bader charges (8 atoms, 576 k-points, 700 eV cutoff): 28 s on 4 vCPUs (Intel Xeon).", "Together these used 11 vCPU-minutes."]}}